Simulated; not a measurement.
{"material": "Cmcm Hf₃AlN(021) on I-42d AgAlS₂(101)", "family": "metals on semiconductors and insulators", "design": {"substrate": "AgAlS2", "film": "Hf3AlN", "fit": 1}, "method": "One abrupt interface between two stoichiometric slabs in vacuum, at 0 K, with the film strained to the substrate. Indices are on the axes of each space group's standard setting. Each crystal was relaxed beforehand in r²SCAN+rVV10 in VASP. The learned potential PET-MAD ranked its faces and endings, and with D3 chose the arrangement, and but for magnetic metals and some other magnets set the film's thinning and inner displacements and each slab's far face, which DFT holds as they are. r²SCAN+rVV10 in our DFT code (PAW, 480 eV, dipole correction) relaxed up to 6 Å on each side of the interface, and the same atoms of each slab alone, for up to three pairs of endings. The values are those of the pair with the highest work of separation less the cost of its two cuts, which is the potential's less what the bare slabs gain in DFT. Band edges are those of the unstrained bulk crystals in HSE06, plus any spin–orbit shift from r²SCAN in VASP, lined up by the atoms' potentials in each slab's middle, and followed to the interface along any field there.", "check_against_measurements": {"summary": "The barriers were compared with published measurements on 249 pairs, whatever face was measured and with a pair's two barriers related by its measured gap, and were 0.45 eV off for electrons and 0.53 for holes (root mean square), with the largest misses on wide gaps. Their differences between two substrates under one metal beat predicting none, though for electrons only narrowly without the gaps of over 5 eV, but those between two metals on one substrate didn't: they were 0.44 eV off against 0.38, though 70% of those measured at 0.2 eV or more had the right sign. The works were compared with those of 62 pairs, mostly from liquid drops on ceramics or glass and then raised by 28% (the median by which the solid metals' calculated surface energies exceed their liquids' measured surface tensions), and were 0.76 J/m² too high on average, most of all on nitrides, SiC and diamond, and their differences were worse than predicting none (1.04 against 0.54 J/m²). The dipole is unchecked. Where two metals' barriers were calculated to differ by 0.65 eV or more, the measured difference was typically a third of that, so a ranking of metals is the calculation's, and may not hold in real contacts. The 25 electron barriers that were calculated at 0.6 eV or less, with 1.5 eV or more for holes, were 0.5 eV too low on average. About a fifth of the library was added after this comparison: most of its magnets, ordered alloys and semimetals, every crystal of over 24 atoms, and those with Pr, Nd or a noble gas. Eleven electron barriers with those metals, seven of them Cr's, were then 0.77 eV off, or 0.43 without Cr on BN, which was 2.2 eV too low. Three more were stopped unfinished.", "properties": {"electron barrier": {"bar": "missed, with an error in a change of substrate of 0.63 eV, against a bar of 0.40 and 1.31 for predicting no change", "least_change_taken_as_resolved": "0.65 eV"}, "hole barrier": {"bar": "missed, with an error in a change of substrate of 0.80 eV, against a bar of 0.40 and 1.71 for predicting no change", "least_change_taken_as_resolved": "0.8 eV"}}, "failed": {"a barrier's change between two metals on one substrate": "an error of 0.44 eV, against a bar of 0.40 and 0.38 for predicting no change", "work of separation": "an error in a change of 1.04 J/m², against a bar of 0.45 and 0.54 for predicting no change"}}, "known_limit": "Against measurements of liquid metals on crystals with a gap, this method's works of separation did worse than predicting no change. They are those of ideal, clean faces, and can be many times the measured ones, above all on diamond, SiC and nitrides. Our DFT code often warns that a k-mesh, which is shifted off Γ, lacks the crystal's symmetry. For 107 bulk crystals with that warning, the HSE06 gaps were within 0.1 eV of VASP's. Its effect on the slabs is untested.", "warnings": ["Nothing tests how far the two crystals would react in time, or whether this interface could be grown. Other faces, endings or oxygen contents can give very different values."], "caution": "Some of these results are doubtful; see the notes after them.", "substrate": {"formula": "AgAlS2", "space_group": "I-42d", "lattice_lengths_A": [5.707, 5.707, 10.278], "face": "(101)", "cells_in_the_ending": 1, "outer_planes_before_relaxing": "Ag, S at 0.6 Å, Ag at 1.2 Å, S at 2.1 Å", "on_the_relaxed_bare_face": "each element's outermost atom lies at a depth of 0.0 Å for S, 0.4 Å for Ag and 2.0 Å for Al", "hse06_gap_eV": 3.19, "r2scan_rvv10_gap_without_spin_orbit_coupling_eV": 2.51, "spin_orbit_coupling_included": true, "bare_ionisation_energy_eV": 6.63, "bare_electron_affinity_eV": 3.44}, "film": {"formula": "Hf3AlN", "space_group": "Cmcm", "lattice_lengths_A": [3.295, 11.325, 8.834], "face": "(021)", "cells_in_the_ending": 1, "outer_planes_before_relaxing": "Hf, Hf₂Al at 0.5 Å, N at 1.6 Å, Hf₂Al at 2.7 Å", "on_the_relaxed_bare_face": "each element's outermost atom lies at a depth of 0.0 Å for Hf, 0.2 Å for Al and 1.6 Å for N", "note": "The lattice lengths are the unstrained crystal's, and the bare levels the strained film's.", "bare_work_function_eV": 4.23}, "fit": "2 cells of Hf₃AlN(021) on 2 of AgAlS₂(101), with [100] along [11-1], in 67.1 Å² and 124 atoms; the film is strained by −0.7% and −2.2% in the plane and +1.0% along its normal", "values": {"electron_barrier_eV": 0.75, "hole_barrier_eV": 2.44, "work_of_separation_J_per_m2": 2.44, "shortest_distance_across_A": 2.5, "interface_dipole_eV": 0.04}, "standard_errors": {}, "definitions": {"electron_barrier_eV": "The substrate's conduction edge less the Fermi level.", "hole_barrier_eV": "The Fermi level less the substrate's valence edge.", "work_of_separation_J_per_m2": "The energy to part the interface into two relaxed slabs, with the film still strained.", "shortest_distance_across_A": "The shortest distance between an atom of the substrate and one of the film.", "interface_dipole_eV": "How far joining raises the film's levels against the substrate's, from where a common vacuum level puts them."}, "search": ["the learned potential PET-MAD, with D3's dispersion, relaxed 96 placings of 6 pairs of endings, and has a work of separation of 2.51 J/m² for this one", "AgAlS₂ ends, before relaxing and in one cell of its face, in Ag, S at 0.6 Å, Ag at 1.2 Å, S at 2.1 Å", "Hf₃AlN ends, before relaxing and in one cell of its face, in Hf, Hf₂Al at 0.5 Å, N at 1.6 Å, Hf₂Al at 2.7 Å"], "other_endings": ["in the same DFT with AgAlS₂ ending in S, Al at 0.4 Å, S at 1.0 Å, Al at 1.7 Å, which ranks 0.53 J/m² behind: electron barrier 0.60 eV, hole barrier 2.59 eV, dipole −0.15 eV and work of separation 1.90 J/m², with a bare ionisation energy of 6.98 eV for AgAlS₂ and Al–S nearest across (its joined cell's furthest atom, of Al, moved 0.37 Å)", "in the same DFT with Hf₃AlN ending in N, Hf₂Al at 1.1 Å, Hf at 1.6 Å, N at 2.4 Å, which ranks 0.63 J/m² behind: electron barrier 1.14 eV, hole barrier 2.06 eV, dipole −0.11 eV and work of separation 1.92 J/m², with a bare work function of 4.47 eV for Hf₃AlN and N–Ag nearest across (its joined cell's furthest atom, of Ag, moved 1.00 Å; less sure, for the start of a reaction or of mixing)"], "bonding": "shortest distance across 2.50 Å (Al–Ag, the film's atom first); contacts within 1.17 times their covalent radii and 0.7 Å of both atoms' shortest: Al–Ag 6.0 per nm² at 2.50–2.86 Å, Hf–S 8.9 per nm² at 2.53–2.77 Å, Hf–Ag 13.4 per nm² at 2.82–3.10 Å", "structure": {"cell_A": [[-2.854, 5.878, 0.0], [-8.561, -5.878, 0.0], [0.0, 0.0, 48.0]], "symbols": "S Al S Al S Ag S Ag S Al S Al S Ag S Ag S Al S Al S Ag S Ag S Al S Al S Ag S Ag S Al S Al S Ag S Ag S Al S Al S Ag S Ag S Al S Al S Ag S Ag S Al S Al S Ag S Ag N Hf Al Hf Hf N Hf Hf Al Hf N Hf Al Hf Hf N Hf Hf Al Hf N Hf Al Hf Hf N Hf Hf Al Hf N Hf Al Hf Hf N Hf Hf Al Hf N Hf Al Hf Hf N Hf Hf Al Hf N Hf Al Hf Hf N Hf Hf Al Hf", "substrate_atoms": 64, "positions_from_the_learned_potential_A": [[-1.49, 0.35, 7.22], [-2.49, 1.97, 8.23], [-10.18, -1.9, 8.02], [-2.88, 5.67, 8.77], [-4.39, 1.6, 9.29], [-8.7, -2.29, 10.03], [-6.87, -0.62, 10.7], [-2.85, 1.19, 11.28], [-9.99, -2.74, 12.17], [-2.85, 4.83, 12.57], [-4.53, 0.77, 13.19], [-8.56, -3.3, 13.82], [-7.13, -1.6, 14.22], [-2.85, 0.34, 15.06], [-1.18, 2.15, 15.69], [-2.85, 3.97, 16.31], [-4.28, 0.03, 17.16], [-8.56, -4.16, 17.56], [-7.39, -2.34, 18.18], [-8.56, -0.52, 18.81], [-1.43, 1.17, 19.21], [-2.85, 3.11, 20.05], [-9.74, -0.96, 20.68], [-8.6, -5.04, 21.3], [-4.32, 2.79, 22.15], [-8.56, -1.44, 22.53], [-1.67, 0.48, 23.34], [-2.96, 2.3, 23.86], [-10.13, -1.82, 24.13], [-6.58, -0.74, 25.48], [-4.23, 1.95, 25.8], [-8.87, -2.0, 26.33], [-7.2, 0.35, 7.22], [-8.2, 1.97, 8.23], [-4.48, -1.9, 8.02], [-5.73, -0.21, 8.77], [-7.25, -4.28, 9.29], [-5.84, 3.59, 10.03], [-1.16, -0.62, 10.7], [-8.56, 1.19, 11.28], [-4.28, -2.74, 12.17], [-5.71, -1.05, 12.57], [-10.24, 0.77, 13.19], [-5.71, 2.58, 13.82], [-4.28, 4.28, 14.22], [-8.56, 0.34, 15.06], [-6.88, 2.15, 15.69], [-5.71, -1.91, 16.31], [-9.99, 0.03, 17.16], [-5.71, 1.72, 17.56], [-4.53, 3.54, 18.18], [-2.85, -0.52, 18.81], [-7.13, 1.17, 19.21], [-5.71, -2.77, 20.05], [-4.03, -0.96, 20.68], [-5.73, 0.84, 21.28], [-7.15, -3.21, 22.31], [-2.81, -1.31, 22.49], [-7.32, 0.33, 23.2], [-5.53, -3.68, 23.84], [-4.46, -1.7, 23.93], [-2.93, 5.82, 25.65], [-8.32, 1.9, 26.13], [-2.68, -0.92, 25.51], [-7.12, 2.47, 40.78], [-8.87, 1.62, 40.29], [-1.77, -0.46, 39.98], [-9.02, -3.89, 39.57], [-4.39, -1.66, 39.78], [-7.31, -4.88, 38.56], [-3.08, 0.74, 37.68], [-6.99, -2.92, 37.59], [-7.08, 2.48, 37.41], [-8.66, -5.52, 36.95], [-2.0, -0.55, 36.23], [-3.87, -1.43, 35.43], [-8.29, -3.53, 35.04], [-8.38, 1.85, 34.85], [-2.28, 1.13, 34.77], [-5.27, -2.09, 33.81], [-8.25, -5.32, 32.84], [-6.43, 2.78, 32.77], [-2.23, -0.65, 32.6], [-6.66, -2.75, 32.18], [-8.56, -3.64, 31.4], [-1.89, 1.32, 30.63], [-7.74, 2.17, 30.16], [-3.55, -1.29, 30.1], [-7.39, -4.89, 30.03], [-4.73, 3.55, 29.0], [-6.32, -2.51, 27.99], [-1.66, -0.39, 28.09], [-8.72, -4.05, 27.73], [-6.14, 2.92, 27.4], [-5.7, -0.47, 40.78], [-7.45, -1.32, 40.29], [-3.2, 2.48, 39.98], [-10.44, -0.95, 39.57], [-5.82, 1.28, 39.78], [-8.74, -1.94, 38.56], [-4.51, 3.68, 37.68], [-8.42, 0.02, 37.59], [-5.65, -0.46, 37.41], [-10.08, -2.58, 36.95], [-3.42, 2.39, 36.23], [-5.3, 1.51, 35.43], [-9.72, -0.59, 35.04], [-6.96, -1.09, 34.85], [-3.71, 4.07, 34.77], [-6.7, 0.84, 33.81], [-9.67, -2.38, 32.84], [-5.0, -0.16, 32.77], [-3.66, 2.29, 32.59], [-8.08, 0.19, 32.17], [-9.97, -0.73, 31.4], [-3.31, 4.26, 30.62], [-6.32, -0.79, 30.19], [-4.98, 1.66, 30.07], [-8.89, -2.01, 29.88], [-3.31, 0.68, 29.03], [-7.65, 0.34, 28.02], [-2.98, 2.61, 28.0], [-10.36, -0.64, 27.87], [-4.66, -0.03, 27.47]], "relaxed_positions_A": [[-1.49, 0.35, 7.22], [-2.49, 1.97, 8.23], [-10.18, -1.9, 8.02], [-2.88, 5.67, 8.77], [-4.39, 1.6, 9.29], [-8.7, -2.29, 10.03], [-6.87, -0.62, 10.7], [-2.85, 1.19, 11.28], [-9.99, -2.74, 12.17], [-2.85, 4.83, 12.57], [-4.53, 0.77, 13.19], [-8.56, -3.3, 13.82], [-7.13, -1.6, 14.22], [-2.85, 0.34, 15.06], [-1.18, 2.15, 15.69], [-2.85, 3.97, 16.31], [-4.28, 0.03, 17.16], [-8.56, -4.16, 17.56], [-7.39, -2.34, 18.18], [-8.56, -0.52, 18.81], [-1.43, 1.17, 19.21], [-2.85, 3.11, 20.05], [-9.74, -0.96, 20.68], [-8.62, -5.04, 21.35], [-4.3, 2.78, 22.14], [-8.56, -1.45, 22.55], [-1.69, 0.45, 23.35], [-2.97, 2.27, 23.88], [-10.13, -1.85, 24.13], [-6.58, -0.77, 25.49], [-4.25, 1.93, 25.8], [-8.88, -2.0, 26.37], [-7.2, 0.35, 7.22], [-8.2, 1.97, 8.23], [-4.48, -1.9, 8.02], [-5.73, -0.21, 8.77], [-7.25, -4.28, 9.29], [-5.84, 3.59, 10.03], [-1.16, -0.62, 10.7], [-8.56, 1.19, 11.28], [-4.28, -2.74, 12.17], [-5.71, -1.05, 12.57], [-10.24, 0.77, 13.19], [-5.71, 2.58, 13.82], [-4.28, 4.28, 14.22], [-8.56, 0.34, 15.06], [-6.88, 2.15, 15.69], [-5.71, -1.91, 16.31], [-9.99, 0.03, 17.16], [-5.71, 1.72, 17.56], [-4.53, 3.54, 18.18], [-2.85, -0.52, 18.81], [-7.13, 1.17, 19.21], [-5.71, -2.77, 20.05], [-4.03, -0.96, 20.68], [-5.73, 0.84, 21.3], [-7.13, -3.2, 22.29], [-2.81, -1.34, 22.5], [-7.32, 0.32, 23.2], [-5.54, -3.69, 23.86], [-4.44, -1.73, 23.95], [-2.92, 5.79, 25.67], [-8.39, 1.89, 26.14], [-2.71, -0.93, 25.56], [-7.1, 2.48, 40.82], [-8.85, 1.64, 40.32], [-1.75, -0.45, 40.02], [-8.99, -3.87, 39.6], [-4.36, -1.64, 39.82], [-7.28, -4.86, 38.59], [-3.05, 0.76, 37.72], [-6.96, -2.9, 37.63], [-7.05, 2.49, 37.45], [-8.63, -5.5, 36.98], [-1.97, -0.53, 36.27], [-3.85, -1.42, 35.47], [-8.27, -3.52, 35.08], [-8.36, 1.87, 34.88], [-2.26, 1.15, 34.81], [-5.24, -2.08, 33.84], [-8.22, -5.3, 32.88], [-6.4, 2.8, 32.8], [-2.21, -0.64, 32.63], [-6.62, -2.73, 32.2], [-8.55, -3.62, 31.43], [-1.89, 1.34, 30.66], [-7.72, 2.16, 30.17], [-3.56, -1.28, 30.14], [-7.4, -4.89, 30.06], [-4.73, 3.55, 29.0], [-6.3, -2.49, 28.03], [-1.66, -0.38, 28.13], [-8.72, -4.05, 27.79], [-6.17, 2.91, 27.44], [-5.67, -0.46, 40.82], [-7.42, -1.3, 40.32], [-3.17, 2.49, 40.02], [-10.42, -0.93, 39.6], [-5.79, 1.3, 39.82], [-8.71, -1.92, 38.59], [-4.48, 3.7, 37.72], [-8.39, 0.04, 37.63], [-5.62, -0.44, 37.45], [-10.06, -2.57, 36.98], [-3.4, 2.41, 36.27], [-5.27, 1.52, 35.47], [-9.69, -0.58, 35.08], [-6.93, -1.07, 34.88], [-3.69, 4.09, 34.81], [-6.67, 0.86, 33.84], [-9.65, -2.36, 32.88], [-4.98, -0.14, 32.8], [-3.64, 2.31, 32.63], [-8.05, 0.2, 32.2], [-9.95, -0.72, 31.43], [-3.3, 4.27, 30.65], [-6.31, -0.76, 30.21], [-4.96, 1.68, 30.12], [-8.85, -2.0, 29.89], [-3.31, 0.69, 29.03], [-7.65, 0.33, 28.03], [-2.97, 2.63, 28.01], [-10.38, -0.65, 27.92], [-4.67, -0.03, 27.5]], "largest_force_eV_per_A": 0.015}, "notes_on_the_results": {"warnings": ["The joined cell has rearranged, moving an atom of Ag in AgAlS₂ by 1.5 Å, and another search could end elsewhere.", "The crystals have begun to react or mix, and the values include that. These atoms have lost at least half of their shortest bonds to their own crystal, and are bonded to the other: 2 S of AgAlS₂ (from Ag to Hf) and 1 Ag of AgAlS₂ (from S to Al)."]}, "run_times": ["structure search with the learned potential PET-MAD and D3 (124 atoms): 544 s on 16 vCPUs (AMD EPYC).", "r²SCAN+rVV10 potentials and edges of a bulk crystal in our DFT code (8 atoms): 5 s on 16 vCPUs (AMD EPYC).", "HSE06 band edges of a bulk crystal in our DFT code (8 atoms): 9 s on 16 vCPUs (AMD EPYC).", "r²SCAN+rVV10 relaxation of a slab in our DFT code, 7 runs (60 to 124 atoms): 60 to 678 s each on 16 vCPUs (AMD EPYC, Intel Xeon).", "r²SCAN+rVV10 single point of a slab in our DFT code, 7 runs (60 to 124 atoms): 80 to 657 s each on 16 vCPUs (AMD EPYC, Intel Xeon)."]}